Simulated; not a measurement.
{"material": "amorphous Si₄₈La₃₂Mg₂₀ oxide", "family": "silicate, aluminate and oxynitride glasses", "design": {"Al": 0, "Mg": 20, "Sr": 0, "La": 32, "Y": 0, "Sc": 0, "Ta": 0, "Ti": 0, "nitrogen": 0}, "nominal_atomic_percent": {"Si": 18.18, "La": 12.12, "Mg": 7.58, "O": 62.12}, "method": "One small cell of this glass, which a learned potential quenched from the melt. r²SCAN in the DFT code relaxed the atoms without spin, in a cell whose volume the potential had set, and HSE06 was run on the result. A gap lies between a cell's highest filled and lowest empty levels at Γ, so tail and defect states count. The formation energy is from the elements' crystals and O₂ and N₂ molecules, with no correction. The quench is many orders of magnitude faster than any real melt's, and the glass has no hydrogen or pores, so a deposited film may be denser or lighter. This composition may crystallise or unmix when it is really melted.", "check_against_measurements": "None of these values has been checked against measurements.", "atoms_in_the_cell": {"La": 10, "Mg": 6, "O": 51, "Si": 15}, "shows_crystalline_order": false, "formation_energy_ev_per_atom": -3.225, "r2scan_gap_ev": 4.32, "hse06_gap_ev": 5.507, "relaxation": {"converged": true, "steps": 17, "energy_change_ev": -0.137, "largest_force_left_ev_per_angstrom": 0.036}, "structure_from_the_learned_potential": {"cubic_cell_side_angstrom": 10.476, "positions_angstrom": {"La": [[10.044, 7.45, 7.343], [0.104, 2.683, 8.324], [1.851, 7.734, 3.42], [7.788, 4.203, 6.22], [7.038, 2.004, 9.831], [3.289, 1.529, 3.132], [3.609, 2.124, 7.342], [6.879, 4.229, 2.443], [5.216, 6.453, 9.1], [8.765, 8.061, 1.187]], "Mg": [[2.127, 4.644, 4.41], [10.199, 4.3, 1.653], [9.374, 9.525, 4.769], [4.912, 9.372, 6.131], [8.272, 1.272, 3.061], [5.069, 6.938, 3.301]], "O": [[9.69, 7.776, 3.623], [6.59, 0.242, 6.318], [2.122, 1.25, 9.105], [2.163, 4.091, 8.242], [8.992, 4.834, 8.394], [5.957, 2.715, 6.817], [1.647, 6.567, 9.293], [0.732, 6.006, 4.744], [9.106, 10.376, 1.509], [7.516, 6.84, 9.489], [5.2, 5.671, 6.989], [2.062, 9.139, 9.903], [8.774, 6.328, 5.696], [3.507, 0.185, 0.871], [0.803, 7.584, 1.263], [1.089, 0.724, 0.991], [3.613, 3.975, 5.562], [10.098, 8.196, 9.54], [5.033, 5.657, 1.781], [5.346, 8.976, 10.434], [7.21, 2.372, 4.528], [8.466, 1.522, 7.622], [10.029, 3.194, 5.966], [2.24, 10.106, 4.142], [7.692, 9.993, 3.825], [0.812, 8.922, 5.881], [2.386, 5.232, 2.48], [9.457, 1.662, 10.048], [1.245, 1.197, 6.16], [4.092, 3.248, 1.865], [9.765, 2.426, 2.056], [7.055, 2.203, 1.564], [0.791, 4.211, 10.457], [9.841, 0.946, 4.402], [5.238, 8.608, 7.92], [6.684, 4.374, 9.621], [8.659, 5.208, 0.708], [3.188, 10.134, 6.645], [3.368, 5.039, 10.429], [1.424, 2.785, 4.085], [4.72, 1.276, 4.97], [3.775, 8.189, 2.033], [5.955, 5.097, 4.555], [5.047, 0.757, 8.937], [3.68, 6.384, 4.706], [5.462, 10.163, 2.39], [5.476, 8.548, 4.51], [7.27, 10.007, 8.823], [9.106, 5.099, 3.316], [6.769, 7.871, 2.435], [8.797, 9.365, 6.728]], "Si": [[1.932, 4.932, 9.605], [4.498, 9.41, 1.302], [2.176, 0.243, 10.341], [8.056, 5.302, 9.67], [0.298, 2.082, 5.032], [1.077, 7.86, 10.183], [4.608, 5.277, 5.521], [6.16, 1.683, 5.559], [3.663, 4.781, 1.586], [7.892, 0.051, 7.347], [1.871, 10.153, 5.741], [6.415, 9.179, 3.368], [9.978, 1.188, 1.034], [9.649, 6.267, 4.304], [5.632, 9.736, 8.983]]}}, "structure_relaxed_by_dft": {"cubic_cell_side_angstrom": 10.476, "positions_angstrom": {"La": [[9.867, 7.545, 7.447], [0.121, 2.628, 8.342], [1.953, 7.716, 3.461], [7.821, 4.153, 6.143], [7.111, 2.084, 9.745], [3.277, 1.496, 3.086], [3.597, 2.157, 7.319], [6.806, 4.243, 2.314], [5.2, 6.456, 9.047], [8.875, 8.075, 1.384]], "Mg": [[2.108, 4.589, 4.365], [10.189, 4.375, 1.602], [9.403, 9.562, 4.768], [4.886, 9.444, 6.114], [8.288, 1.286, 3.064], [5.145, 6.918, 3.358]], "O": [[9.747, 7.814, 3.703], [6.539, 0.249, 6.307], [2.126, 1.26, 9.129], [2.16, 4.116, 8.216], [8.709, 4.24, 8.56], [5.944, 2.727, 6.79], [1.655, 6.579, 9.319], [0.789, 5.993, 4.706], [9.199, 10.4, 1.621], [7.623, 6.641, 8.944], [5.066, 5.604, 7.011], [2.038, 9.148, 9.933], [8.862, 6.264, 5.728], [3.557, 0.19, 0.835], [0.854, 7.565, 1.318], [1.155, 0.759, 1.044], [3.607, 3.933, 5.496], [10.085, 8.178, 9.655], [4.98, 5.701, 1.815], [5.391, 8.983, 10.411], [7.19, 2.357, 4.509], [8.482, 1.503, 7.554], [10.059, 3.239, 5.924], [2.218, 10.079, 4.212], [7.69, 10.0, 3.841], [0.774, 8.968, 6.018], [2.34, 5.197, 2.446], [9.503, 1.561, 10.054], [1.237, 1.231, 6.196], [4.154, 3.286, 1.941], [9.797, 2.484, 2.03], [7.11, 2.22, 1.485], [0.74, 4.236, 10.387], [9.838, 0.967, 4.412], [5.2, 8.634, 7.898], [6.523, 4.487, 9.977], [8.678, 5.408, 0.635], [3.185, 10.185, 6.698], [3.368, 4.987, 10.422], [1.447, 2.727, 4.057], [4.683, 1.269, 4.965], [3.807, 8.208, 2.003], [5.955, 5.128, 4.562], [5.06, 0.787, 8.92], [3.682, 6.377, 4.683], [5.503, 10.183, 2.364], [5.429, 8.593, 4.499], [7.268, 10.018, 8.79], [9.123, 5.188, 3.266], [6.787, 7.868, 2.48], [8.716, 9.359, 6.664]], "Si": [[1.937, 4.93, 9.594], [4.545, 9.416, 1.282], [2.192, 0.25, 10.358], [7.976, 5.22, 9.656], [0.314, 2.09, 5.034], [1.092, 7.853, 10.233], [4.581, 5.243, 5.491], [6.126, 1.688, 5.534], [3.652, 4.788, 1.595], [7.851, 0.061, 7.311], [1.853, 10.164, 5.81], [6.414, 9.194, 3.376], [10.029, 1.208, 1.07], [9.71, 6.268, 4.322], [5.629, 9.76, 8.956]]}}, "run_times": ["a learned potential's quench at 7 K/ps in LAMMPS, 4 melts to a run, 4 runs (396 to 399 atoms): 3,672 to 4,073 s each on 4 vCPUs (AMD EPYC).", "a learned potential's quench of 6 small cells in LAMMPS (82 atoms): 257 s on 4 vCPUs (AMD EPYC).", "r²SCAN relaxation, 6 runs (79 to 82 atoms): 33 to 76 s each on 16 vCPUs (AMD EPYC, Intel Xeon).", "r²SCAN single point, 6 runs (79 to 82 atoms): 9 to 20 s each on 16 vCPUs (AMD EPYC, Intel Xeon).", "HSE06 single point, 6 runs (79 to 82 atoms): 14 to 29 s each on 16 vCPUs (AMD EPYC, Intel Xeon)."]}